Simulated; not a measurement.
{"reaction": "SiF4 + SiH2Cl2 → SiHF3 + SiHCl2F", "what": "Exchange of ligands in the gas: F on Si changes places with H on the Si of SiH2Cl2.", "about": "One reaction of two uncharged molecules in the gas. The first is a precursor for atomic layer or chemical vapour deposition, a fragment of one or the product of its earlier exchanges, and the other a co-reactant, etchant, by-product or radical that it may meet. Such reactions run where doses overlap, and are only analogues of those on a surface. The reaction was listed by rule, so the same pair may react faster in another way, and its molecules may never have been made. Each is taken as a monomer, though some, such as BH3 and many of Al's, dimerise. Formulas show which atoms are joined, and no multiple bonds.", "method": {"program": "PySCF 2.15.1, in Gaussian basis sets with density fitting. Elements beyond Kr have scalar-relativistic core potentials, and lighter ones no relativity.", "search": "The learned potential OrbMol-v2 searched each molecule's shapes, conformers and spins. It sought the path from random guesses with the bonds half made, and by drawing the free molecules together, and followed each saddle down on both sides. Isomers of one complex are taken to interconvert freely.", "structures": "The lowest few forms of each molecule and the lowest path's saddles were relaxed in ωB97X-D3(BJ), in def2-TZVP with def2-SVP on C and H. So were that path's intermediates, and the reactants' complex and the deepest one where the potential binds them by over 34 kJ/mol, in one whole spin. That functional also gave the harmonic vibrations (by finite differences), the dipoles, the Mayer bond orders and the Hirshfeld charges, whose free atoms are spherical, spin-restricted Hartree–Fock ones.", "energies": "Single points on those structures in def2-TZVPD, with no counterpoise correction. ωB97M-V is the main method, and each molecule has the spin that is lowest in it. Open shells are unrestricted, and so is a singlet saddle, pair's complex or molecule with a partly filled d shell, where ωB97X-D3(BJ) finds that lower. Those states were tested for stability only in that functional, from which the others start. The d⁰ molecules of Cr, Ru and Os were tested too, unless a doubt says otherwise, but are taken as open shells only where all four functionals prefer that by 8 kJ/mol or more, since exact exchange favours it. Other singlet molecules are restricted and untested. r²SCAN has no exact exchange, and usually puts barriers too low. Spin–orbit coupling is left out, but for the levels of free O, OH and halogen atoms, which are from separate first-order PBE0 runs in our DFT code.", "CCSD(T)": "On restricted Hartree–Fock orbitals with a frozen core, in def2-TZVPP, plus MP2's change on going to def2-QZVPP. It isn't extrapolated to a complete basis. Transition metals' outer s and p shells, and the d shells of Ga to Br and In to I, are correlated in these valence bases with no counterpoise correction, which overbinds their saddles and complexes (by up to 26 kJ/mol, or 39%, in a few tests in MP2).", "thermal_terms": "Ideal gases at 1 bar, of rigid rotors with unscaled harmonic vibrations, each in one conformer. The entropy of modes under about 100 cm⁻¹ is damped by Grimme's formula. All the methods share these terms.", "rates": "Transition-state theory from the free reactants over each saddle, with Eckart's tunnelling. That is in series with their meeting, as hard spheres 5 Å across, and with the products' parting, by detailed balance with such a meeting (or for a single product, with its falling apart at kT/h). They're forward rates, in the limit of high pressure, with any complex in a steady state. An error of 10 kJ/mol changes one eightfold at 300 °C. The shared entropies' error can be tenfold too, and isn't in the spread."}, "known_errors": ["Against measurements on small molecules, ωB97M-V missed three of our five marks. Its reaction enthalpies are off by 7 kJ/mol on average (8%) in 27 cases with no transition metal, which passed, and by 20 (24%) in 14 with one, which missed. Its 16 rates of abstraction are off threefold on average, which passed. Its 12 other rates are off twentyfold, and their changes between like cases by 106%, which missed. The worst are its only two of transition metals: Ti(NMe2)4 with NH3 is ten million times too slow, for no known reason, and Fe(CO)4 with H2, which changes spin, 20,000 times too fast. Its 20 activation energies are off by 7 kJ/mol (42%), which missed. In that order CCSD(T), which lacks that Ti case, is off by 6%, 16%, elevenfold, eightfold and 21%. Four more cases have no calculated rate. Nearly all the rates are of silanes and germanes, and none is of Mo, W, Ru, Rh or Ir, nor of an exchange between centres, a silylation, an addition to an oxo or a transfer of O.", "In 47 random cases with a rate, most of them small, a separate search from other random starts gave one over ten times higher in 1 (2%), by 300,000 times, and over ten times lower in 2.", "DFT refines only the potential's lowest saddle for a stage, unless that fails. "], "molecules": {"SiF4": {"spin": "singlet", "reacting_bonds": ["Si–F 1.57 Å, order 1.20"], "charges_e": ["Si +0.69"], "dipole_D": 0.0, "symmetry_number": 12}, "SiH2Cl2": {"spin": "singlet", "reacting_bonds": ["Si–H 1.47 Å, order 0.94"], "charges_e": ["Si +0.35"], "dipole_D": 1.23, "symmetry_number": 2}, "SiHF3": {"spin": "singlet", "reacting_bonds": ["Si–H 1.46 Å, order 0.97"], "charges_e": ["Si +0.61"], "dipole_D": 1.33, "symmetry_number": 3}, "SiHCl2F": {"spin": "singlet", "reacting_bonds": ["Si–F 1.59 Å, order 1.15"], "charges_e": ["Si +0.43"], "dipole_D": 1.05, "symmetry_number": 1}}, "reaction_enthalpy_at_298_K_kJ_mol": {"ωB97M-V": -2.0, "PW6B95-D3(BJ)": -0.9, "PBE0-D3(BJ)": 0.5, "r²SCAN-D4": 0.4, "CCSD(T)": 1.8, "range": "3.8 kJ/mol, of values near zero", "signs": "too near zero to tell"}, "of_which_zero_point_kJ_mol": 0.5, "reaction_entropy_at_298_K_J_mol_K": 18.8, "ωB97M-V_reaction_free_energy_at_1_bar_kJ_mol": {"100 °C": -9.0, "200 °C": -10.8, "300 °C": -12.7, "400 °C": -14.5}, "paths": [{"whole_spin": "singlet", "tries": 192, "path": "The lowest found. A lower one may exist.", "stages": [{"saddle_between": "the reactants' complex and the products' complex, by descents in DFT", "imaginary_mode_cm-1": "190i", "enthalpy_over_the_free_reactants_at_298_K_kJ_mol": {"ωB97M-V": 167.7, "PW6B95-D3(BJ)": 161.0, "PBE0-D3(BJ)": 162.1, "r²SCAN-D4": 159.8, "CCSD(T)": 184.4, "range": "24.6 kJ/mol, 15% of their mean size", "signs": "agree"}, "of_which_zero_point_kJ_mol": 4.6, "entropy_at_298_K_J_mol_K": -152.5, "parting": ["Si–F 1.80 Å, order 0.66", "Si–H 1.64 Å, order 0.49"], "forming": ["Si–H 1.62 Å, order 0.48", "Si–F 1.88 Å, order 0.53"], "other_bonds_between_the_two": ["Si–Si 2.74 Å, order 0.22"], "charge_on_the_first_reactants_atoms_e": -0.1, "structure_Å": "F 0.00 0.00 0.00; Si -0.63 -1.37 -0.47; F -1.89 -0.90 -1.34; F 0.18 -2.16 -1.57; F 0.24 -2.28 0.81; Cl -1.40 -4.67 0.76; Si -1.29 -2.89 1.71; H -1.80 -1.87 0.54; H -0.45 -2.87 2.92; Cl -3.14 -2.49 2.53"}]}], "rates": {"°C": [100, 200, 300, 400], "log10_rate_constant_cm3_per_molecule_and_s": {"ωB97M-V": [-37.9, -32.9, -29.6, -27.2], "PW6B95-D3(BJ)": [-37.0, -32.1, -28.9, -26.7], "PBE0-D3(BJ)": [-37.2, -32.3, -29.0, -26.8], "r²SCAN-D4": [-36.8, -32.0, -28.8, -26.6], "CCSD(T)": [-40.3, -34.7, -31.1, -28.5], "range": [3.5, 2.7, 2.3, 1.9]}, "ωB97M-V_log10_chance_per_collision": [-28.4, -23.4, -20.1, -17.8], "ωB97M-V_limited_at_300_°C_by": "a saddle", "ωB97M-V_tunnelling_factor_at_the_highest_saddle": [1.0, 1.0, 1.0, 1.0]}, "run_times": ["search over shapes, conformers and spins, with the learned potential OrbMol-v2, 4 runs (5 atoms): 12 to 18 s each on 4 vCPUs (AMD EPYC, Intel Xeon).", "ωB97X-D3(BJ) relaxations and vibrations, and single points in four functionals, in PySCF (5 atoms): 58 s on 8 vCPUs (AMD EPYC).", "ωB97X-D3(BJ) relaxations and vibrations, and single points in four functionals, in PySCF, 3 runs (5 atoms): 61 to 121 s each on 4 vCPUs (AMD EPYC, Intel Xeon).", "search for a reaction's path, with the learned potential OrbMol-v2, 2 runs (10 atoms): 182 to 185 s each on 16 vCPUs (AMD EPYC, Intel Xeon).", "ωB97X-D3(BJ) saddle search and vibrations, and single points in four functionals, in PySCF (10 atoms): 2,010 s on 8 vCPUs (Intel Xeon).", "CCSD(T) in a triple-zeta basis, and MP2 in that and a quadruple-zeta one, in PySCF (10 atoms): 1,990 s on 16 vCPUs (AMD EPYC).", "CCSD(T) in a triple-zeta basis, and MP2 in that and a quadruple-zeta one, in PySCF (5 atoms): 86 s on 8 vCPUs (AMD EPYC).", "CCSD(T) in a triple-zeta basis, and MP2 in that and a quadruple-zeta one, in PySCF, 3 runs (5 atoms): 62 to 154 s each on 4 vCPUs (AMD EPYC)."]}